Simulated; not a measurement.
{"formula": "FrPaTe3", "space_group": "Pm-3m", "property": "orbital make-up of the electronic states", "method": {"name": "r²SCAN+rVV10, with Löwdin's projections of the states", "program": "our DFT code", "known_error": "In our tests on 61 crystals, our DFT code and VASP agreed within 0.05 eV on a centre and 1 point on a share nine times in ten, but another choice of orbitals often changes a share by 10 to 60% of itself, and typically moves a centre by 0.1 eV, or by 0.3 for an early metal's d and 0.7 for a metal's p."}, "notes": ["Our DFT code projects the states on free atoms' orbitals, made orthogonal by Löwdin's method, and our own script averages over energy, so counts and shares are approximate.", "A shell's centre is the mean energy of the middle 80% of its filled states, over all its element's atoms, and its marks are the means around their 10% and 90% points. Its count includes its share of the bonds, so a formally empty shell has one too.", "Energies are from the valence-band top, and states are counted down to −12 eV, or −17 for Pa 6d, Te 5s and Te 5p. A shell may have gaps between its marks, so its centre is a mean and needn't be a level. Weight in a distant band can pull a mark far out, and the centre too.", "In reality the 5f states of Pa are much changed by spin–orbit coupling and by correlation, which are left out, so their figures are only a rough guide.", "The shares of the highest filled and the lowest empty state are means over any states that are degenerate with them. Those within 0.3 eV can differ, since a flatter band nearby can outweigh that state.", "The rest of the states lies in shells that aren't named, such as most elements' outer s, or in no orbital, as between the atoms. Most metals' empty p shells aren't projected on, so their neighbours' counts and shares take in part of that weight.", "The d shell of Pa is wide enough to take in part of the neighbours' states, so its weight in the filled states can be too high.", "These states are calculated without spin–orbit coupling, which would split Te 5p, and could mix or swap the make-up of the band edges.", "The remaining notes are on the crystal's structure and ground state.", "Nearly all the compounds of Fr from which the hull is built are copies of like elements' compounds, so a missing competing phase is likelier than usual.", "Few compounds of Pa have been made, so a missing competing phase is likelier than usual.", "The ground state's two gaps alone don't show whether spin–orbit coupling has inverted the bands.", "Without spin–orbit coupling, a narrow gap in r²SCAN+rVV10 of a compound of Sb, Te, Hg or Tl can be too wide as well as too narrow.", "With spin–orbit coupling a gap in r²SCAN+rVV10 is usually too narrow, unless the bands are inverted, so it needn't be nearer the real one than the gap without."], "values": {"filled_shells": {"Pa 6d": {"electrons_per_atom": 3.0, "centre_eV": null, "lower_mark_eV": null, "upper_mark_eV": -2.0}, "Pa 5f": {"electrons_per_atom": 1.8, "centre_eV": -1.5, "lower_mark_eV": -2.6, "upper_mark_eV": -0.8}, "Te 5s": {"electrons_per_atom": 1.7, "centre_eV": -10.61, "lower_mark_eV": -11.2, "upper_mark_eV": -10.2}, "Te 5p": {"electrons_per_atom": 4.4, "centre_eV": -2.13, "lower_mark_eV": -3.5, "upper_mark_eV": -0.9}}, "shares_within_0.3_eV_of_the_valence_band_top_percent": {"Te 5p": 89, "Pa 5f": 10, "the rest": 1}, "shares_within_0.3_eV_of_the_conduction_band_bottom_percent": {"Pa 5f": 91, "Pa 6d": 5, "Te 5p": 2, "the rest": 1}, "shares_of_the_highest_filled_state_percent": {"Te 5p": 100}, "shares_of_the_lowest_empty_state_percent": {"Pa 5f": 95, "Te 5s": 1, "the rest": 3}}, "structure": {"cell": {"a": 5.923}, "sites": [["Fr", "1a", 0, 0, 0], ["Pa", "1b", 0.5, 0.5, 0.5], ["Te", "3c", 0, 0.5, 0.5]], "relaxed_in": "r²SCAN+rVV10", "starting_structure": "a guess, made by putting other elements into another crystal's structure, with its cell estimated from like compounds, by learned potentials and a fit to DFT's volumes"}, "ground_state": {"method": "r²SCAN+rVV10", "program": "our DFT code", "energy_above_hull_meV_per_atom": 0, "magnetic_order": "none"}, "notes_on_the_results": {"notes": ["Part of Pa 6d lies far down, among the s bands, which pull its lower mark down to −10.7 eV, and can pull its centre too, which comes out at −3.80 eV, so neither is given as a value."]}, "run_times": {"this_property": ["Our DFT code, r²SCAN+rVV10 single point with density of states (5 atoms, 5×5×5 k-mesh, 10×10×10 k-mesh for the density of states): 9 s on 16 vCPUs (Intel Xeon)."]}}